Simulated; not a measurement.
{"material": "P2₁/c HfO₂(10-1) on P4mm BaTiO₃(110)", "family": "junctions of semiconductors and insulators", "design": {"substrate": "BaTiO3", "film": "HfO2", "fit": 1}, "method": "One abrupt interface between two stoichiometric slabs in vacuum, at 0 K, with the film strained to the substrate. Indices are on the axes of each space group's standard setting. Each crystal was relaxed beforehand in r²SCAN+rVV10 in VASP. The learned potential PET-MAD ranked its faces and endings, and with D3 chose the arrangement, and but for magnetic metals and some other magnets set the film's thinning and inner displacements and each slab's far face, which DFT holds as they are. r²SCAN+rVV10 in our DFT code (PAW, 480 eV, dipole correction) relaxed up to 6 Å on each side of the interface, and the same atoms of each slab alone, for up to three pairs of endings. The values are those of the pair with the highest work of separation less the cost of its two cuts, which is the potential's less what the bare slabs gain in DFT. Band edges are those of the unstrained bulk crystals in HSE06, plus any spin–orbit shift from r²SCAN in VASP, lined up by the atoms' potentials in each slab's middle, and followed to the interface along any field there.", "check_against_measurements": {"summary": "The valence offsets were compared with published measurements on 103 pairs, whatever face was measured, and the conduction offsets on 40, many of them derived from measured gaps. They were 0.91 and 0.93 eV off (root mean square). Half of the valence offsets were within 0.38 eV, but 19 missed by over 1 eV, and the worst by 3.9 eV. Sorted afterwards, those with a face that is said to be made neutral by a partly filled plane, or with a warning of a field, did no better than predicting no change, and those with a gap of over 6 eV were about 1.2 eV off. The work and the dipole are unchecked. About a fifth of the library was added after this comparison: most of its magnets, ordered alloys and semimetals, every crystal of over 24 atoms, and those with Pr, Nd or a noble gas.", "properties": {"valence offset": {"bar": "missed, with a mean error in a change of 0.92 eV, against a bar of 0.35 and 1.76 for predicting no change", "least_change_taken_as_resolved": "0.95 eV"}, "conduction offset": {"bar": "missed, with a mean error in a change of 0.70 eV, against a bar of 0.35 and 1.42 for predicting no change", "least_change_taken_as_resolved": "0.95 eV"}}}, "warnings": ["Nothing tests how far the two crystals would react in time, or whether this interface could be grown. Other faces, endings or oxygen contents can give very different values."], "caution": "Some of these results are doubtful; see the notes after them.", "substrate": {"formula": "BaTiO3", "space_group": "P4mm", "lattice_lengths_A": [3.976, 3.976, 4.038], "face": "(110)", "cells_in_the_ending": 1, "outer_planes_before_relaxing": "O, BaTiO at 1.4 Å, O₂ at 2.8 Å (the cut goes through a plane of O₂, and leaves it partly filled, with O)", "on_the_relaxed_bare_face": "each element's outermost atom lies at a depth of 0.0 Å for O, 1.0 Å for Ba and 1.2 Å for Ti", "hse06_gap_eV": 3.28, "r2scan_rvv10_gap_without_spin_orbit_coupling_eV": 2.21, "spin_orbit_coupling_included": true, "bare_ionisation_energy_eV": 6.91, "bare_electron_affinity_eV": 3.62}, "film": {"formula": "HfO2", "space_group": "P2_1/c", "lattice_lengths_A": [5.093, 5.17, 5.267], "face": "(10-1)", "cells_in_the_ending": 1, "outer_planes_before_relaxing": "O, HfO at 0.7 Å, HfO at 1.1 Å, O₂ at 1.9 Å (the cut goes through a plane of O₂, and leaves it partly filled, with O)", "on_the_relaxed_bare_face": "each element's outermost atom lies at a depth of 0.0 Å for O and 0.8 Å for Hf", "note": "The lattice lengths are the unstrained crystal's, and the bare levels the strained film's.", "hse06_gap_eV": 5.67, "r2scan_rvv10_gap_without_spin_orbit_coupling_eV": 4.57, "spin_orbit_coupling_included": true, "bare_ionisation_energy_eV": 7.37, "bare_electron_affinity_eV": 1.7}, "fit": "2 cells of HfO₂(10-1) on 3 of BaTiO₃(110), with [101] along [1-11], in 68.1 Å² and 225 atoms; the film is strained by +3.4% and −4.9% in the plane and +1.6% along its normal", "values": {"valence_offset_eV": -0.24, "conduction_offset_eV": 2.14, "work_of_separation_J_per_m2": 2.15, "shortest_distance_across_A": 1.88, "interface_dipole_eV": 0.22, "alignment": "straddling (type I), with the lower conduction edge in BaTiO₃ and the higher valence edge in BaTiO₃"}, "standard_errors": {}, "definitions": {"valence_offset_eV": "The film's valence edge less the substrate's.", "conduction_offset_eV": "The film's conduction edge less the substrate's.", "work_of_separation_J_per_m2": "The energy to part the interface into two relaxed slabs, with the film still strained.", "shortest_distance_across_A": "The shortest distance between an atom of the substrate and one of the film.", "interface_dipole_eV": "How far joining raises the film's levels against the substrate's, from where a common vacuum level puts them."}, "search": ["the learned potential PET-MAD, with D3's dispersion, relaxed 32 placings, and has a work of separation of 2.20 J/m² for this one", "BaTiO₃ ends, before relaxing and in one cell of its face, in O, BaTiO at 1.4 Å, O₂ at 2.8 Å (the cut goes through a plane of O₂, and leaves it partly filled, with O)", "HfO₂ ends, before relaxing and in one cell of its face, in O, HfO at 0.7 Å, HfO at 1.1 Å, O₂ at 1.9 Å (the cut goes through a plane of O₂, and leaves it partly filled, with O)"], "other_endings": [], "bonding": "shortest distance across 1.88 Å (O–Ti, the film's atom first); contacts within 1.17 times their covalent radii and 0.7 Å of both atoms' shortest: O–Ti 2.9 per nm² at 1.88–1.92 Å, Hf–O 5.9 per nm² at 1.99–2.30 Å, O–Ba 1.5 per nm² at 2.84 Å", "structure": {"cell_A": [[4.038, 5.623, 0.0], [-8.076, 5.623, 0.0], [0.0, 0.0, 53.76]], "symbols": "O Ba Ti O O O Ba Ti O O O Ba Ti O O O Ba Ti O O O Ba Ti O O O Ba Ti O O O Ba Ti O O O Ba Ti O O O Ba Ti O O O Ba Ti O O O Ba Ti O O O Ba Ti O O O Ba Ti O O O Ba Ti O O O Ba Ti O O O Ba Ti O O O Ba Ti O O O Ba Ti O O O Ba Ti O O O Ba Ti O O O Ba Ti O O O Hf O O Hf O O Hf O O Hf O O Hf O O Hf O O Hf O O Hf O O Hf O O Hf O O Hf O O Hf O O Hf O O Hf O O Hf O O Hf O O Hf O O Hf O O Hf O O Hf O O Hf O O Hf O O Hf O O Hf O O Hf O O Hf O O Hf O O Hf O O Hf O O Hf O O Hf O O Hf O O Hf O O Hf O O Hf O O Hf O O Hf O O Hf O O Hf O O Hf O", "substrate_atoms": 105, "positions_from_the_learned_potential_A": [[-2.06, 7.02, 6.87], [-4.04, 5.62, 7.89], [-1.98, 8.22, 8.14], [-4.11, 2.93, 8.06], [-6.12, 4.35, 9.38], [-2.05, 7.08, 9.54], [-4.02, 8.41, 10.89], [-1.93, 5.54, 10.85], [-0.09, 5.61, 10.85], [-2.06, 7.03, 12.27], [-2.06, 9.84, 12.27], [-4.03, 5.62, 13.68], [-1.95, 8.43, 13.68], [-0.08, 8.43, 13.68], [-2.06, 9.84, 15.09], [-2.06, 7.03, 15.09], [-4.03, 8.43, 16.49], [-1.95, 5.62, 16.49], [-0.08, 5.62, 16.49], [-2.06, 7.03, 17.9], [-2.06, 9.84, 17.9], [-4.03, 5.62, 19.3], [-1.95, 8.43, 19.3], [-0.08, 8.43, 19.3], [-2.07, 9.84, 20.69], [-2.06, 7.02, 20.7], [-3.99, 8.43, 22.06], [-1.93, 5.62, 22.15], [-0.1, 5.64, 22.15], [-2.07, 7.01, 23.5], [-6.09, 4.24, 23.5], [-4.18, 5.57, 24.84], [-1.98, 8.38, 24.93], [-0.08, 8.41, 24.87], [-2.29, 6.87, 26.25], [-6.1, 7.02, 6.87], [-4.04, 11.24, 7.89], [-6.02, 8.22, 8.14], [-4.11, 8.55, 8.06], [1.96, 4.35, 9.38], [-6.09, 7.08, 9.54], [0.02, 2.79, 10.89], [-5.97, 5.54, 10.85], [-4.13, 5.61, 10.85], [-6.1, 7.03, 12.27], [1.97, 4.22, 12.27], [-8.06, 5.62, 13.68], [-5.99, 8.43, 13.68], [-4.12, 8.43, 13.68], [1.97, 4.22, 15.09], [-6.1, 7.03, 15.09], [0.01, 2.81, 16.49], [-5.99, 5.62, 16.49], [-4.12, 5.62, 16.49], [-6.1, 7.03, 17.9], [1.97, 4.22, 17.9], [-8.06, 5.62, 19.3], [-5.99, 8.43, 19.3], [-4.12, 8.43, 19.3], [1.98, 4.24, 20.71], [-6.12, 7.06, 20.69], [0.01, 2.82, 22.12], [-6.01, 5.65, 22.14], [-4.15, 5.64, 22.12], [-6.12, 7.06, 23.48], [1.9, 4.28, 23.46], [-7.92, 5.72, 25.18], [-5.77, 8.6, 24.89], [-3.99, 8.52, 24.76], [-6.13, 7.4, 26.17], [1.97, 7.02, 6.87], [-0.0, 5.62, 7.89], [-1.98, 2.59, 8.14], [-0.07, 2.93, 8.06], [-2.08, 4.35, 9.38], [-2.05, 1.46, 9.54], [0.02, 8.41, 10.89], [2.1, 5.54, 10.85], [3.95, 5.61, 10.85], [1.97, 7.03, 12.27], [-2.06, 4.22, 12.27], [0.01, 5.62, 13.68], [-1.95, 2.81, 13.68], [-0.08, 2.81, 13.68], [-2.06, 4.22, 15.09], [1.97, 7.03, 15.09], [-4.03, 2.81, 16.49], [2.09, 5.62, 16.49], [3.95, 5.62, 16.49], [1.97, 7.03, 17.9], [-2.06, 4.22, 17.9], [0.01, 5.62, 19.3], [-1.95, 2.81, 19.3], [-0.08, 2.81, 19.3], [-2.06, 4.21, 20.74], [1.97, 7.04, 20.72], [-4.04, 2.82, 22.09], [2.12, 5.57, 22.09], [3.95, 5.62, 22.12], [-1.95, 1.44, 23.58], [-2.1, 4.26, 23.64], [-0.03, 5.65, 25.06], [-2.08, 2.67, 24.9], [-0.33, 3.06, 25.43], [1.79, 7.09, 26.33], [-5.43, 6.82, 46.89], [-4.79, 8.55, 46.02], [-2.68, 9.62, 46.02], [-0.83, 7.83, 45.87], [-2.82, 3.18, 45.7], [-2.6, 5.39, 45.3], [-3.8, 7.73, 44.59], [-1.88, 8.79, 44.34], [-5.62, 5.53, 44.12], [-3.91, 3.69, 43.85], [-3.57, 5.9, 43.63], [-1.77, 6.98, 43.26], [-3.03, 9.46, 42.72], [-6.63, 5.82, 42.21], [-4.57, 6.94, 42.02], [-2.83, 5.08, 41.84], [-0.74, 6.2, 41.71], [-0.25, 8.19, 41.15], [-5.58, 4.98, 40.72], [-3.84, 6.12, 40.2], [-3.48, 8.39, 40.02], [-1.8, 6.58, 39.85], [-1.44, 8.84, 39.67], [-3.73, 4.36, 39.15], [-5.03, 6.78, 38.72], [-4.51, 8.77, 38.19], [-2.45, 9.88, 38.02], [-0.72, 8.02, 37.83], [-2.7, 3.49, 37.66], [-2.19, 5.49, 37.14], [-3.48, 7.91, 36.71], [-1.74, 9.05, 36.19], [-5.42, 5.69, 36.01], [-3.73, 3.88, 35.84], [-3.37, 6.14, 35.65], [-1.63, 7.28, 35.14], [-2.93, 9.7, 34.71], [-6.45, 6.07, 34.18], [-4.39, 7.18, 34.01], [-2.66, 5.32, 33.82], [-0.6, 6.42, 33.65], [-0.09, 8.42, 33.13], [-5.42, 5.21, 32.7], [-3.67, 6.34, 32.16], [-3.31, 8.62, 31.98], [-1.61, 6.81, 31.81], [-1.26, 9.06, 31.62], [-3.56, 4.56, 31.12], [-4.79, 7.02, 30.61], [-4.37, 9.02, 30.16], [-6.39, 4.52, 30.06], [-0.6, 8.26, 29.69], [-2.47, 3.76, 29.58], [-2.03, 5.85, 29.21], [-3.28, 8.38, 28.5], [-5.49, 3.93, 28.21], [-5.23, 5.93, 28.2], [-3.5, 4.22, 27.82], [-3.3, 6.47, 27.92], [-2.02, 9.66, 26.3], [-1.39, 4.0, 46.89], [-0.75, 5.74, 46.02], [1.36, 6.81, 46.02], [3.21, 5.02, 45.87], [-6.86, 5.99, 45.7], [1.44, 2.57, 45.3], [0.24, 4.92, 44.59], [2.16, 5.97, 44.34], [-1.58, 2.71, 44.12], [0.12, 0.88, 43.85], [0.47, 3.09, 43.63], [2.27, 4.17, 43.26], [1.01, 6.65, 42.72], [-2.59, 3.01, 42.21], [-0.54, 4.13, 42.02], [1.21, 2.27, 41.84], [-4.78, 9.01, 41.71], [3.79, 5.38, 41.15], [-1.54, 2.17, 40.72], [0.2, 3.31, 40.2], [0.56, 5.58, 40.02], [2.24, 3.76, 39.85], [2.6, 6.03, 39.67], [0.31, 1.55, 39.15], [-0.99, 3.97, 38.72], [-0.47, 5.96, 38.19], [1.58, 7.07, 38.02], [3.32, 5.2, 37.83], [-6.74, 6.31, 37.66], [1.85, 2.68, 37.14], [0.56, 5.1, 36.71], [2.3, 6.23, 36.19], [-1.38, 2.88, 36.01], [0.3, 1.07, 35.84], [0.66, 3.33, 35.65], [2.41, 4.47, 35.14], [1.11, 6.89, 34.71], [-2.41, 3.26, 34.18], [-0.35, 4.37, 34.01], [1.38, 2.5, 33.82], [-4.64, 9.23, 33.65], [3.95, 5.61, 33.13], [-1.38, 2.4, 32.7], [0.36, 3.54, 32.19], [0.74, 5.8, 32.01], [2.4, 3.96, 31.82], [2.75, 6.25, 31.67], [0.47, 1.76, 31.16], [-0.77, 4.24, 30.67], [-0.22, 6.17, 30.12], [-2.37, 1.69, 30.05], [3.35, 5.41, 29.83], [-6.64, 6.54, 29.64], [1.98, 2.9, 29.04], [0.69, 5.4, 28.45], [2.37, 6.61, 28.2], [-1.1, 3.03, 28.23], [0.33, 1.0, 27.87], [0.81, 3.12, 27.43], [2.02, 4.31, 26.23]], "relaxed_positions_A": [[-2.06, 7.02, 6.87], [-4.04, 5.62, 7.89], [-1.98, 8.22, 8.14], [-4.11, 2.93, 8.06], [-6.12, 4.35, 9.38], [-2.05, 7.08, 9.54], [-4.02, 8.41, 10.89], [-1.93, 5.54, 10.85], [-0.09, 5.61, 10.85], [-2.06, 7.03, 12.27], [-2.06, 9.84, 12.27], [-4.03, 5.62, 13.68], [-1.95, 8.43, 13.68], [-0.08, 8.43, 13.68], [-2.06, 9.84, 15.09], [-2.06, 7.03, 15.09], [-4.03, 8.43, 16.49], [-1.95, 5.62, 16.49], [-0.08, 5.62, 16.49], [-2.06, 7.03, 17.9], [-2.06, 9.84, 17.9], [-4.03, 5.62, 19.3], [-1.95, 8.43, 19.3], [-0.08, 8.43, 19.3], [-2.07, 9.84, 20.69], [-2.06, 7.03, 20.71], [-3.99, 8.43, 22.06], [-1.93, 5.62, 22.15], [-0.09, 5.65, 22.15], [-2.07, 7.01, 23.49], [-6.09, 4.24, 23.51], [-4.18, 5.57, 24.84], [-1.99, 8.39, 24.92], [-0.08, 8.42, 24.88], [-2.29, 6.87, 26.25], [-6.1, 7.02, 6.87], [-4.04, 11.24, 7.89], [-6.02, 8.22, 8.14], [-4.11, 8.55, 8.06], [1.96, 4.35, 9.38], [-6.09, 7.08, 9.54], [0.02, 2.79, 10.89], [-5.97, 5.54, 10.85], [-4.13, 5.61, 10.85], [-6.1, 7.03, 12.27], [1.97, 4.22, 12.27], [-8.06, 5.62, 13.68], [-5.99, 8.43, 13.68], [-4.12, 8.43, 13.68], [1.97, 4.22, 15.09], [-6.1, 7.03, 15.09], [0.01, 2.81, 16.49], [-5.99, 5.62, 16.49], [-4.12, 5.62, 16.49], [-6.1, 7.03, 17.9], [1.97, 4.22, 17.9], [-8.06, 5.62, 19.3], [-5.99, 8.43, 19.3], [-4.12, 8.43, 19.3], [1.98, 4.24, 20.7], [-6.12, 7.05, 20.69], [0.01, 2.82, 22.13], [-6.01, 5.65, 22.13], [-4.15, 5.64, 22.12], [-6.12, 7.06, 23.48], [1.9, 4.29, 23.46], [-7.93, 5.72, 25.18], [-5.77, 8.59, 24.89], [-3.99, 8.52, 24.76], [-6.12, 7.4, 26.17], [1.97, 7.02, 6.87], [-0.0, 5.62, 7.89], [-1.98, 2.59, 8.14], [-0.07, 2.93, 8.06], [-2.08, 4.35, 9.38], [-2.05, 1.46, 9.54], [0.02, 8.41, 10.89], [2.1, 5.54, 10.85], [3.95, 5.61, 10.85], [1.97, 7.03, 12.27], [-2.06, 4.22, 12.27], [0.01, 5.62, 13.68], [-1.95, 2.81, 13.68], [-0.08, 2.81, 13.68], [-2.06, 4.22, 15.09], [1.97, 7.03, 15.09], [-4.03, 2.81, 16.49], [2.09, 5.62, 16.49], [3.95, 5.62, 16.49], [1.97, 7.03, 17.9], [-2.06, 4.22, 17.9], [0.01, 5.62, 19.3], [-1.95, 2.81, 19.3], [-0.08, 2.81, 19.3], [-2.06, 4.21, 20.74], [1.97, 7.05, 20.72], [-4.04, 2.82, 22.09], [2.12, 5.58, 22.09], [3.95, 5.62, 22.11], [-1.95, 1.44, 23.57], [-2.1, 4.26, 23.64], [-0.04, 5.65, 25.06], [-2.09, 2.67, 24.89], [-0.33, 3.06, 25.44], [1.8, 7.07, 26.32], [-5.44, 6.81, 46.88], [-4.8, 8.54, 46.01], [-2.69, 9.62, 46.01], [-0.84, 7.83, 45.86], [-2.83, 3.17, 45.69], [-2.61, 5.38, 45.29], [-3.81, 7.73, 44.59], [-1.89, 8.78, 44.33], [-5.62, 5.52, 44.12], [-3.92, 3.69, 43.84], [-3.58, 5.89, 43.62], [-1.78, 6.97, 43.25], [-3.04, 9.46, 42.71], [-6.64, 5.82, 42.2], [-4.58, 6.94, 42.02], [-2.83, 5.08, 41.83], [-0.75, 6.2, 41.7], [-0.26, 8.19, 41.15], [-5.59, 4.98, 40.71], [-3.85, 6.12, 40.19], [-3.48, 8.39, 40.02], [-1.8, 6.57, 39.84], [-1.44, 8.84, 39.66], [-3.74, 4.35, 39.14], [-5.03, 6.77, 38.71], [-4.52, 8.77, 38.19], [-2.46, 9.87, 38.02], [-0.73, 8.01, 37.82], [-2.71, 3.49, 37.66], [-2.2, 5.49, 37.14], [-3.49, 7.9, 36.7], [-1.75, 9.04, 36.18], [-5.42, 5.69, 36.0], [-3.74, 3.87, 35.83], [-3.38, 6.14, 35.65], [-1.64, 7.28, 35.13], [-2.93, 9.7, 34.7], [-6.46, 6.07, 34.17], [-4.4, 7.17, 34.01], [-2.67, 5.31, 33.81], [-0.61, 6.41, 33.65], [-0.1, 8.41, 33.12], [-5.43, 5.2, 32.69], [-3.67, 6.34, 32.16], [-3.32, 8.62, 31.98], [-1.61, 6.81, 31.81], [-1.26, 9.06, 31.62], [-3.56, 4.57, 31.11], [-4.8, 7.01, 30.62], [-4.37, 9.02, 30.15], [-6.39, 4.52, 30.06], [-0.6, 8.26, 29.69], [-2.47, 3.76, 29.58], [-2.02, 5.85, 29.2], [-3.28, 8.37, 28.51], [-5.49, 3.93, 28.21], [-5.23, 5.93, 28.2], [-3.49, 4.23, 27.81], [-3.31, 6.47, 27.92], [-2.01, 9.66, 26.29], [-1.4, 4.0, 46.88], [-0.76, 5.73, 46.01], [1.35, 6.8, 46.01], [3.2, 5.01, 45.86], [-6.86, 5.98, 45.69], [1.43, 2.57, 45.29], [0.23, 4.92, 44.59], [2.15, 5.97, 44.33], [-1.59, 2.71, 44.12], [0.12, 0.88, 43.84], [0.46, 3.08, 43.62], [2.26, 4.16, 43.25], [1.0, 6.65, 42.71], [-2.6, 3.01, 42.2], [-0.54, 4.12, 42.02], [1.2, 2.27, 41.83], [-4.79, 9.01, 41.7], [3.78, 5.38, 41.15], [-1.55, 2.17, 40.71], [0.19, 3.3, 40.19], [0.55, 5.58, 40.02], [2.23, 3.76, 39.84], [2.59, 6.03, 39.66], [0.3, 1.54, 39.14], [-0.99, 3.96, 38.71], [-0.48, 5.96, 38.19], [1.58, 7.06, 38.02], [3.31, 5.2, 37.82], [-6.75, 6.3, 37.66], [1.84, 2.68, 37.14], [0.55, 5.09, 36.7], [2.29, 6.23, 36.18], [-1.39, 2.88, 36.0], [0.3, 1.06, 35.83], [0.66, 3.33, 35.65], [2.4, 4.47, 35.13], [1.1, 6.88, 34.7], [-2.42, 3.26, 34.17], [-0.36, 4.36, 34.01], [1.37, 2.5, 33.81], [-4.65, 9.23, 33.65], [3.94, 5.6, 33.12], [-1.39, 2.39, 32.69], [0.35, 3.54, 32.18], [0.74, 5.8, 32.01], [2.4, 3.95, 31.82], [2.75, 6.25, 31.67], [0.47, 1.77, 31.16], [-0.77, 4.23, 30.67], [-0.22, 6.17, 30.12], [-2.38, 1.69, 30.05], [3.35, 5.41, 29.83], [-6.63, 6.54, 29.64], [1.98, 2.9, 29.03], [0.69, 5.39, 28.45], [2.38, 6.61, 28.19], [-1.1, 3.03, 28.22], [0.33, 1.01, 27.87], [0.81, 3.13, 27.43], [2.02, 4.31, 26.22]], "largest_force_eV_per_A": 0.008}, "notes_on_the_results": {"warnings": ["BaTiO₃'s bare levels, and so the dipole, are those of its partly filled plane, and may be far from a real surface's. So may the line-up, where the crystals hardly bond.", "HfO₂'s bare levels, and so the dipole, are those of its partly filled plane, and may be far from a real surface's. So may the line-up, where the crystals hardly bond.", "The joined cell has rearranged, moving an atom of O in HfO₂ by 2.4 Å, and another search could end elsewhere.", "The crystals have begun to react or mix, and the values include that. These atoms have lost at least half of their shortest bonds to their own crystal, and are bonded to the other: 2 O of HfO₂ (from Hf to Ti)."]}, "run_times": ["structure search with the learned potential PET-MAD and D3 (225 atoms): 583 s on 16 vCPUs (AMD EPYC).", "r²SCAN+rVV10 potentials and edges of a bulk crystal in our DFT code, 2 runs (5 to 12 atoms): 7 to 13 s each on 16 vCPUs (AMD EPYC, Intel Xeon).", "HSE06 band edges of a bulk crystal in our DFT code, 2 runs (5 to 12 atoms): 9 to 14 s each on 16 vCPUs (AMD EPYC, Intel Xeon).", "r²SCAN+rVV10 relaxation of a slab in our DFT code, 3 runs (105 to 225 atoms): 64 to 655 s each on 16 vCPUs (AMD EPYC).", "r²SCAN+rVV10 single point of a slab in our DFT code, 3 runs (105 to 225 atoms): 49 to 339 s each on 16 vCPUs (AMD EPYC)."]}